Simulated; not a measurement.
{"property": "cleavage", "host": "SiC", "host_structure": "4H", "plane": "(1 0 -1 4)", "series": ["The cleavage of 4H-SiC", "The cleavage of 4H crystals on (1 0 -1 4)"], "definition": "The work of separation is the energy to part the crystal at a cut, per unit area, and so is the sum of the two new faces' energies. The rigid one moves the two sides apart with no atom relaxed, and the traction is its slope with the opening. The cut is the one with the lowest relaxed work that was found in the plane's own cell, and the lowest work also counts any wider cell that was searched. Griffith's toughness is the stress intensity at which a sharp mode-I crack on this plane releases the lowest work, by anisotropic elasticity in plane strain. It is given as a range over the directions of the crack's front. It leaves out lattice trapping and plastic flow, so a ductile metal's real toughness is far higher. The z axis is the plane's normal, so a slab's upper face is (1 0 -1 4).", "method": "r²SCAN in VASP 6.6.1 (a patched build), on 72 atoms that are 16.5 Å thick, in a cell of 3.08 × 14.66 Å, with about 12.5 Å of vacuum once they're apart. The learned potential PET-MAD ranked 21 cuts of the plane's own cell, and searched the lowest for other forms, in 210 relaxations from shakes and bursts of heat. No wider cell was searched. r²SCAN then relaxed the starts that are listed, and every value and structure here is DFT's. No atom was added or removed, and a reconstruction of a longer period would be missed. Proposed forms in which a layer peels off were left out, since in a metastable crystal they begin another phase. So were clean faces on which the search's heat or hard shakes had put an atom on another element's site, or sunk one metal below another, which takes diffusion. The slab's middle, with 20 of its atoms, was held as in the crystal. The rest was relaxed on 12 k-points, and the energy is on 32 k-points, with Gaussian smearing of 0.1 eV and, where its faces differ, a dipole correction. A relaxation had that only if the slab has a gap and its two vacuum levels differ by over 1 eV. The closed cell has the same points in the plane, and its cut was opened by lengthening its third vector, with fewer points along that as it opens. All values are from plane waves to 600 eV and the PAW datasets Si and C_GW_new. Stresses were corrected for the basis's Pulay stress. Moments, parallel on each face, were tried on the atoms that lose bonds, in the rigid cut and in any low slab with a gap under 0.6 eV. A magnetic state is given if it's over 4 meV lower, so where moments are just setting in, a traction can be too high by a few per cent of the peak. PBEsol and r²SCAN+rVV10 repeated the key energies, and the traction at r²SCAN's peak, as single points on its structures, strained to their own lattices, but for r²SCAN+rVV10, which is on r²SCAN's. HSE06 repeated the relaxed work on the unstrained structures and 5 k-points, with r²SCAN's change to the finer mesh added. The other functionals had the starting moments of r²SCAN's magnetic states, and tried no others. Bader's charges are from critic2. Neighbours are listed out to 2.30 Å, or to 1.22 times the nearest one's distance if that is more, and gaps are those on the k-mesh. There is no spin–orbit coupling, zero-point motion or temperature.", "known_errors": "On the cases calculated so far, the main method missed its check against published measurements, most of them taken from abstracts or at second hand: Griffith's toughness was off by 31% (0.18 MPa√m) at the median of 37 measured planes of brittle crystals, and too low in 25, and the order was right in 92% of the pairs whose measurements differ by over 30%. The plane of lowest toughness was one that is seen to cleave most readily in 36 of 47 crystals. In a sample of planes, a finer k-mesh or a thicker slab moved the work by under 1%, but by 3% where a face reconstructs deeply. Single points in a second code, our DFT code, on the same structures gave most works within 2%, and all within about 4%. With dispersion a slab still attracts its images: twice the vacuum raised such functionals' works by up to 0.013 J/m², which is 3% of a layered crystal's. A harder search of the wider cells was then added wherever a wider form competes, except in metallic elements, but such a plane may have a still lower one. The traction is that of the cut of the lowest rigid work, and on the learned potential another cut's peak is over 10% lower in 4% of planes.", "doubts": ["Some of these results are doubtful; see the notes after them."], "rigid_work_of_separation_J_per_m2": {"r2SCAN": 9.41, "PBEsol": 9.32, "r2SCAN+rVV10": 9.92}, "relaxed_work_of_separation_J_per_m2": {"r2SCAN": 6.73, "PBEsol": 6.58, "r2SCAN+rVV10": 7.2, "HSE06": 6.75}, "agreement_on_the_lowest_work": "The methods span 0.62 J/m², or 9% of their mean size.", "peak_traction_GPa": {"r2SCAN": 74.7, "PBEsol": 71.3, "r2SCAN+rVV10": 75.4}, "agreement_on_the_traction": "The methods span 4.1 GPa, or 6% of their mean size.", "opening_at_the_peak_r2SCAN_ang": 0.68, "Griffith_toughness_r2SCAN_MPa_sqrt_m": [1.76, 1.82], "stiffness_along_the_normal_r2SCAN_GPa": 476, "cut": {"bonds_broken_in_the_cell": "4 Si–C of 1.88 Å, 4 Si–C of 1.89 Å", "outermost_atoms": "1 Si on the upper face and 1 C on the lower", "gap_between_its_atomic_planes_ang": 0.16, "bonds_broken_per_nm2": 17.7, "rigid_work_per_broken_bond_r2SCAN_eV": 3.31}, "perfect_crystal_r2SCAN": {"space_group": "P6_3mc (186)", "conventional_cell_to_which_the_indices_refer": {"a_ang": 3.076, "c_ang": 10.073, "gamma": 120.0}, "gap_eV": 2.61, "atoms": [{"element": "C", "neighbours_ang": "3 Si at 1.882, 1 Si at 1.894", "bader_charge_e": -2.75}, {"element": "Si", "neighbours_ang": "4 C at 1.887", "bader_charge_e": 2.75}]}, "rigid_opening_r2SCAN": {"columns": ["opening_ang", "energy_J_per_m2", "traction_GPa", "gap_eV", "largest_moment_muB"], "rows": ["0 | 0.0 | -0.01 | 2.61 | –", "0.15 | 0.279 | 34.9 | 2.54 | –", "0.3 | 0.982 | 57.0 | 2.28 | –", "0.45 | 1.939 | 69.3 | 1.76 | –", "0.6 | 3.023 | 74.3 | 1.16 | –", "0.68 | 3.619 | 74.7 | 0.83 | –", "0.8 | 4.506 | 72.8 | 0.38 | –", "1.05 | 6.108 | 54.7 | 0.0 | 0.35", "1.4 | 7.679 | 30.2 | 0.0 | 0.54", "1.9 | 8.751 | 13.1 | 0.02 | 0.72", "2.6 | 9.238 | 3.13 | 0.0 | 0.83", "3.6 | 9.344 | 0.45 | 0.0 | 0.85", "apart | 9.409 | – | 0.0 | 0.86"]}, "starts_on_the_coarser_mesh_r2SCAN": [{"start": "the rigid cut", "work_J_per_m2": 6.8}, {"start": "the rigid cut", "cut": {"bonds_broken_in_the_cell": "4 Si–C of 1.88 Å, 4 Si–C of 1.89 Å", "outermost_atoms": "1 C on both faces", "shape": "the sides interlock by 0.61 Å"}, "work_J_per_m2": 7.28}, {"start": "the rigid cut", "cut": {"bonds_broken_in_the_cell": "4 Si–C of 1.88 Å, 4 Si–C of 1.89 Å", "outermost_atoms": "1 Si on both faces", "shape": "the sides interlock by 0.61 Å"}, "work_J_per_m2": 7.77}, {"start": "a trial of moments", "work_J_per_m2": 6.73, "ended": "as the one given"}, {"start": "a trial of moments", "cut": {"bonds_broken_in_the_cell": "4 Si–C of 1.88 Å, 4 Si–C of 1.89 Å", "outermost_atoms": "1 C on both faces", "shape": "the sides interlock by 0.61 Å"}, "work_J_per_m2": 7.06}, {"start": "a trial of moments", "cut": {"bonds_broken_in_the_cell": "4 Si–C of 1.88 Å, 4 Si–C of 1.89 Å", "outermost_atoms": "1 Si on both faces", "shape": "the sides interlock by 0.61 Å"}, "work_J_per_m2": 7.39}, {"start": "a shake of the best", "work_J_per_m2": 6.73}], "relaxed_slab_r2SCAN": {"work_function_eV": {"upper_face": 5.0, "lower_face": 4.67}, "moment_muB_per_cell": 1.99, "outermost_atoms_of_the_upper_face": [{"element": "Si", "depth_ang": 0.0, "moved_outwards_ang": -0.04, "moved_sideways_ang": 0.62, "neighbours_ang": "2 C at 1.912", "bader_charge_e": 1.36, "moment_muB": 0.26}, {"element": "C", "depth_ang": 0.48, "moved_outwards_ang": -0.06, "moved_sideways_ang": 0.0, "neighbours_ang": "2 Si at 1.754, 1 Si at 1.845", "bader_charge_e": -2.65, "moment_muB": 0.0}, {"element": "Si", "depth_ang": 0.69, "moved_outwards_ang": -0.12, "moved_sideways_ang": 0.11, "neighbours_ang": "2 C at 1.890", "bader_charge_e": 1.31, "moment_muB": 0.06}, {"element": "Si", "depth_ang": 0.8, "moved_outwards_ang": -0.23, "moved_sideways_ang": 0.3, "neighbours_ang": "2 C at 1.754, 1 C at 1.849", "bader_charge_e": 2.66, "moment_muB": 0.0}, {"element": "C", "depth_ang": 0.95, "moved_outwards_ang": 0.08, "moved_sideways_ang": 0.2, "neighbours_ang": "1 Si at 1.889, 3 Si at 1.914", "bader_charge_e": -2.67, "moment_muB": 0.05}], "outermost_atoms_of_the_lower_face": [{"element": "C", "depth_ang": 0.0, "moved_outwards_ang": -0.43, "moved_sideways_ang": 0.81, "neighbours_ang": "1 C at 1.384, 2 Si at 1.854", "bader_charge_e": -1.45, "moment_muB": 0.0}, {"element": "C", "depth_ang": 0.18, "moved_outwards_ang": -0.01, "moved_sideways_ang": 0.11, "neighbours_ang": "2 Si at 1.767, 1 Si at 1.857", "bader_charge_e": -2.63, "moment_muB": 0.0}, {"element": "Si", "depth_ang": 0.28, "moved_outwards_ang": -0.26, "moved_sideways_ang": 0.1, "neighbours_ang": "2 C at 1.767, 1 C at 1.853", "bader_charge_e": 2.6, "moment_muB": 0.0}, {"element": "C", "depth_ang": 0.31, "moved_outwards_ang": -0.14, "moved_sideways_ang": 0.85, "neighbours_ang": "1 C at 1.384, 2 Si at 1.863", "bader_charge_e": -1.3, "moment_muB": 0.0}, {"element": "Si", "depth_ang": 0.67, "moved_outwards_ang": -0.04, "moved_sideways_ang": 0.24, "neighbours_ang": "2 C at 1.854, 1 C at 1.872, 1 C at 1.900", "bader_charge_e": 2.72, "moment_muB": 0.0}], "structure": {"cell_ang": [[3.076, 0.0, 0.0], [0.0, 14.665, 0.0], [0.0, 0.0, 28.8]], "atoms_ang": ["C -6.153 -13.756 6.685", "Si -4.615 -9.606 6.960", "C 0.000 -0.442 6.991", "C -3.076 -8.741 6.866", "Si 1.538 1.698 7.353", "Si -1.538 -5.230 7.570", "C -3.076 -4.370 7.458", "Si -1.538 -0.946 7.913", "C -4.615 -11.166 7.960", "Si -3.076 -7.791 8.461", "C 1.538 0.663 8.912", "C -1.538 -6.736 8.637", "Si 3.076 3.793 9.093", "Si 0.000 -3.416 9.040", "C -1.538 -2.339 9.211", "Si 0.000 0.859 9.887", "C -3.076 -9.114 9.860", "Si -1.538 -5.819 10.355", "C 3.076 2.604 10.551", "C 0.000 -4.721 10.484", "Si 4.615 5.782 10.945", "Si 1.538 -1.529 10.966", "C 0.000 -0.484 11.180", "Si 1.538 2.810 11.604", "C -1.538 -7.143 11.714", "Si 0.000 -3.897 12.186", "C 4.615 4.513 12.346", "C 1.538 -2.819 12.346", "Si 6.153 7.746 12.804", "Si 3.076 0.414 12.804", "C 1.538 1.487 12.961", "Si 3.076 4.725 13.414", "C 0.000 -5.200 13.571", "Si 1.538 -1.962 14.024", "C 6.153 6.449 14.176", "C 3.076 -0.883 14.176", "Si 7.691 9.682 14.634", "Si 4.615 2.350 14.634", "C 3.076 3.424 14.791", "Si 4.615 6.661 15.244", "C 1.538 -3.263 15.401", "Si 3.076 -0.026 15.854", "C 7.691 8.385 16.006", "C 4.615 1.053 16.006", "Si 9.229 11.618 16.464", "Si 6.153 4.286 16.464", "C 4.615 5.364 16.612", "Si 6.153 8.604 17.103", "C 3.076 -1.333 17.242", "Si 4.615 1.905 17.657", "C 9.229 10.334 17.894", "C 6.153 2.970 17.774", "Si 10.768 13.558 18.319", "Si 7.691 6.236 18.283", "C 6.153 7.297 18.471", "Si 7.691 10.549 18.982", "C 4.615 0.626 19.037", "Si 6.153 3.849 19.405", "C 10.768 12.330 19.767", "C 7.691 4.890 19.562", "Si 12.306 15.556 20.086", "Si 9.229 8.035 20.230", "C 7.691 9.113 20.389", "Si 9.229 12.607 20.889", "C 6.153 2.619 20.770", "Si 7.691 5.480 21.378", "C 12.306 14.398 21.578", "C 9.229 6.518 21.399", "Si 13.844 17.534 21.839", "Si 10.768 10.396 21.720", "C 9.229 11.171 22.049", "Si 10.768 15.025 22.524"]}}, "notes_on_the_results": {"doubts": ["From either of two starts, a single point for PBEsol's value kept under half the moments of the state that it repeats, so it may be another magnetic state's.", "HSE06 ended with another total moment than r²SCAN's, so its value may be another state's.", "The clean slab's relaxation reaches its held middle, whose bonds changed by up to 1.5% and whose forces reach 0.5 eV/Å. So a thicker slab may give a lower work.", "The cut's two faces differ, and charge or a field can pass between them through so thin a slab. The work may then depend on its thickness. The rigid cut has no gap, as is usual for a polar cut, whose work may be much lower with a stepped cut in a larger cell than was searched."]}, "run_times": ["r²SCAN relaxation of the crystal, in VASP (8 atoms): 276 s on 16 vCPUs (AMD EPYC).", "a search of cuts and their faces on the learned potential PET-MAD (72 atoms): 1,101 s on 16 vCPUs (AMD EPYC).", "r²SCAN relaxation of a slab, in VASP, 7 runs (72 atoms): 7,165 to 20,344 s each on 32 vCPUs (AMD EPYC).", "r²SCAN relaxation of a slab, from a shake, in VASP (72 atoms): 7,445 s on 32 vCPUs (AMD EPYC).", "r²SCAN single point of a slab, in VASP, 6 runs (72 atoms): 605 to 12,993 s each on 32 vCPUs (AMD EPYC, Intel Xeon).", "r²SCAN single point of the closed cell, in VASP, 2 runs (72 atoms): 109 to 903 s each on 32 vCPUs (AMD EPYC).", "r²SCAN single point of a partly opened cut, in VASP, 11 runs (72 atoms): 656 to 13,184 s each on 32 vCPUs (AMD EPYC, Intel Xeon).", "PBEsol relaxation of the crystal, in VASP (8 atoms): 67 s on 16 vCPUs (AMD EPYC).", "PBEsol single point of the closed cell, in VASP (72 atoms): 385 s on 32 vCPUs (AMD EPYC).", "PBEsol single point of a slab, in VASP, 4 runs (72 atoms): 2,281 to 4,333 s each on 32 vCPUs (AMD EPYC, Intel Xeon).", "PBEsol single point of a partly opened cut, in VASP (72 atoms): 753 s on 32 vCPUs (AMD EPYC).", "r²SCAN+rVV10 single point of the closed cell, in VASP (72 atoms): 484 s on 32 vCPUs (AMD EPYC).", "r²SCAN+rVV10 single point of a slab, in VASP, 2 runs (72 atoms): 4,859 to 4,980 s each on 32 vCPUs (AMD EPYC).", "r²SCAN+rVV10 single point of a partly opened cut, in VASP (72 atoms): 913 s on 32 vCPUs (Intel Xeon).", "HSE06 single point of the closed cell, in VASP (72 atoms): 1,529 s on 32 vCPUs (AMD EPYC).", "HSE06 single point of a slab, in VASP, 2 runs (72 atoms): 5,040 to 9,461 s each on 32 vCPUs (Intel Xeon).", "r²SCAN phonons and stiffness of the unstrained crystal, in VASP (32 atoms): 1,059 s on 32 vCPUs (Intel Xeon)."]}